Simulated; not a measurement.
{"material": "amorphous Si₄₄Sr₄₄Al₁₂ oxide", "family": "silicate, aluminate and oxynitride glasses", "design": {"Al": 12, "Mg": 0, "Sr": 44, "La": 0, "Y": 0, "Sc": 0, "Ta": 0, "Ti": 0, "nitrogen": 0}, "nominal_atomic_percent": {"Si": 17.6, "Sr": 17.6, "Al": 4.8, "O": 60.0}, "method": "One small cell of this glass, which a learned potential quenched from the melt. r²SCAN in the DFT code relaxed the atoms without spin, in a cell whose volume the potential had set, and HSE06 was run on the result. A gap lies between a cell's highest filled and lowest empty levels at Γ, so tail and defect states count. The formation energy is from the elements' crystals and O₂ and N₂ molecules, with no correction. The quench is many orders of magnitude faster than any real melt's, and the glass has no hydrogen or pores, so a deposited film may be denser or lighter. This composition may crystallise or unmix when it is really melted.", "check_against_measurements": "None of these values has been checked against measurements.", "atoms_in_the_cell": {"Al": 4, "O": 48, "Si": 14, "Sr": 14}, "shows_crystalline_order": false, "formation_energy_ev_per_atom": -3.164, "r2scan_gap_ev": 4.104, "hse06_gap_ev": 5.148, "relaxation": {"converged": true, "steps": 7, "energy_change_ev": -0.088, "largest_force_left_ev_per_angstrom": 0.028}, "structure_from_the_learned_potential": {"cubic_cell_side_angstrom": 10.651, "positions_angstrom": {"Al": [[6.831, 2.218, 1.246], [3.744, 5.733, 6.068], [4.009, 8.168, 0.77], [4.612, 6.118, 2.983]], "O": [[2.968, 7.985, 9.995], [10.514, 8.791, 1.907], [1.232, 4.833, 3.332], [5.231, 4.927, 1.802], [5.65, 5.077, 9.805], [9.384, 6.44, 2.088], [5.386, 2.751, 0.387], [3.793, 1.883, 8.342], [1.834, 10.024, 3.003], [8.136, 3.416, 1.211], [10.308, 4.853, 5.366], [6.721, 1.074, 8.393], [7.135, 8.311, 5.816], [1.018, 0.028, 0.514], [8.602, 2.206, 4.724], [8.715, 2.43, 9.5], [3.173, 4.348, 0.11], [6.037, 7.049, 3.678], [4.057, 5.27, 4.371], [3.961, 9.874, 1.319], [4.417, 9.204, 8.138], [7.214, 10.588, 4.743], [0.204, 7.251, 4.122], [3.097, 1.578, 2.147], [0.028, 3.56, 0.45], [9.577, 9.783, 5.86], [8.771, 4.954, 9.842], [2.819, 1.615, 5.877], [10.226, 0.756, 2.688], [9.118, 0.008, 8.898], [8.311, 3.857, 6.967], [6.628, 1.652, 2.881], [5.96, 2.186, 5.395], [1.317, 2.816, 7.848], [0.207, 6.564, 9.645], [1.741, 8.882, 7.771], [9.535, 6.092, 7.48], [8.308, 7.456, 9.472], [1.947, 6.167, 5.679], [3.495, 7.099, 2.051], [8.56, 8.588, 3.654], [4.311, 10.44, 3.845], [3.501, 4.061, 6.84], [7.258, 0.74, 0.303], [3.446, 6.778, 7.663], [5.549, 6.248, 6.275], [5.728, 8.086, 0.454], [7.962, 5.921, 5.229]], "Si": [[0.519, 10.348, 1.997], [8.941, 5.123, 6.268], [2.808, 2.546, 7.206], [6.616, 6.845, 5.203], [7.154, 1.616, 4.457], [4.78, 4.314, 0.307], [3.302, 0.045, 2.603], [9.352, 6.311, 9.118], [0.832, 5.744, 4.577], [9.168, 3.557, 10.584], [8.25, 9.346, 5.115], [7.954, 0.935, 9.443], [3.101, 8.241, 8.352], [9.783, 7.724, 2.924]], "Sr": [[6.333, 9.626, 2.469], [4.903, 0.131, 6.254], [6.022, 3.408, 7.75], [9.668, 1.726, 6.959], [10.06, 3.085, 3.044], [1.244, 9.25, 5.43], [5.99, 7.319, 8.637], [1.98, 2.202, 10.527], [1.42, 5.861, 1.11], [4.885, 0.332, 9.854], [3.945, 2.881, 4.023], [7.283, 6.179, 0.956], [0.055, 9.087, 9.642], [1.473, 5.285, 7.986]]}}, "structure_relaxed_by_dft": {"cubic_cell_side_angstrom": 10.651, "positions_angstrom": {"Al": [[6.83, 2.224, 1.253], [3.747, 5.757, 6.074], [4.011, 8.177, 0.768], [4.591, 6.127, 2.988]], "O": [[2.976, 7.993, 9.985], [10.535, 8.757, 1.88], [1.195, 4.853, 3.339], [5.193, 4.924, 1.81], [5.631, 5.068, 9.817], [9.339, 6.442, 2.085], [5.373, 2.742, 0.403], [3.825, 1.887, 8.294], [1.846, 9.978, 2.992], [8.141, 3.41, 1.211], [10.335, 4.872, 5.433], [6.759, 1.14, 8.42], [7.185, 8.298, 5.778], [1.056, 10.625, 0.475], [8.622, 2.199, 4.725], [8.831, 2.37, 9.55], [3.158, 4.328, 0.105], [6.044, 7.023, 3.671], [4.033, 5.288, 4.378], [3.989, 9.897, 1.315], [4.429, 9.213, 8.136], [7.213, 10.595, 4.724], [0.154, 7.251, 4.119], [3.029, 1.567, 2.158], [0.036, 3.604, 0.5], [9.568, 9.815, 5.844], [8.756, 4.919, 9.828], [2.826, 1.671, 5.852], [10.257, 0.734, 2.635], [9.082, 10.598, 8.908], [8.342, 3.836, 6.988], [6.622, 1.697, 2.897], [5.979, 2.18, 5.408], [1.338, 2.814, 7.863], [0.203, 6.527, 9.662], [1.758, 8.9, 7.754], [9.482, 6.118, 7.511], [8.307, 7.43, 9.542], [1.935, 6.24, 5.661], [3.487, 7.115, 2.054], [8.575, 8.625, 3.611], [4.309, 10.468, 3.84], [3.489, 4.099, 6.854], [7.262, 0.739, 0.32], [3.443, 6.792, 7.66], [5.556, 6.28, 6.277], [5.729, 8.073, 0.462], [7.952, 5.874, 5.246]], "Si": [[0.548, 10.313, 1.968], [8.947, 5.118, 6.3], [2.817, 2.572, 7.197], [6.633, 6.834, 5.195], [7.17, 1.63, 4.459], [4.761, 4.303, 0.315], [3.293, 0.042, 2.6], [9.342, 6.294, 9.156], [0.817, 5.764, 4.584], [9.187, 3.554, 10.6], [8.261, 9.363, 5.08], [7.979, 0.93, 9.471], [3.112, 8.255, 8.35], [9.769, 7.719, 2.895]], "Sr": [[6.319, 9.628, 2.441], [4.85, 0.164, 6.231], [6.014, 3.427, 7.742], [9.643, 1.71, 6.975], [10.081, 3.051, 3.034], [1.21, 9.154, 5.406], [5.998, 7.31, 8.666], [1.929, 2.193, 10.535], [1.433, 5.858, 1.113], [4.888, 0.383, 9.83], [3.988, 2.88, 3.974], [7.259, 6.153, 0.966], [0.05, 9.052, 9.621], [1.448, 5.293, 7.978]]}}, "run_times": ["a learned potential's quench at 7 K/ps in LAMMPS, 4 melts to a run, 4 runs (400 atoms): 3,091 to 3,201 s each on 4 vCPUs (AMD EPYC).", "a learned potential's quench of 6 small cells in LAMMPS (80 atoms): 279 s on 4 vCPUs (AMD EPYC).", "r²SCAN relaxation, 6 runs (80 atoms): 18 to 82 s each on 16 vCPUs (AMD EPYC).", "r²SCAN single point, 6 runs (80 atoms): 7 to 15 s each on 16 vCPUs (AMD EPYC, Intel Xeon).", "HSE06 single point, 6 runs (80 atoms): 14 to 30 s each on 16 vCPUs (AMD EPYC, Intel Xeon)."]}